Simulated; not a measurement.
{"film": "amorphous In–Zn oxide (In:Zn = 5:1)", "defect": "an added H₂ molecule", "series": "H₂ molecules in amorphous In–Zn oxide (In:Zn = 5:1), from site to site", "method": "Plane-wave PAW DFT in our DFT code, at the one k-point (¼, ¼, ¼) and at the film's own fixed lattice. r²SCAN found the structures, with the middle of a smooth cutoff at 330 eV in the searches and then at 540 eV. HSE06, DD-PBE0 and HISS are single points at those structures, at 510 eV. DD-PBE0 has 1/ε∞ = 0.244 of exact exchange, by the film's calculated ε∞, and HISS is a double range-separated hybrid. An even number of electrons was relaxed without spin, and then tested for a lower magnetic state in r²SCAN, but in the hybrids only at saddles with a narrow gap. \"HSE06, relaxed\" is no single point, but has each structure converged again in HSE06. At each charge DFT relaxed starting structures about the site, and for a full shell that stayed there a learned potential proposed more. The lowest form at the site was taken, which needn't be the lowest in the cell. Where hops were searched, it then settled, step by step, into any lower minimum that it reaches with its electrons kept, either over less than 0.2 eV or, if that minimum is no hop away, by a way no higher than its lowest hop. Values are for the settled form unless they say otherwise. Only intact H₂ was searched, and a split pair may lie lower. Its turning is treated as a harmonic vibration, which is crude in a wide void. A hop moves an O or H by over 1.5 Å to another site, or changes what an H is bonded to. It keeps any trapped electrons at every minimum and saddle on its way, and in r²SCAN has a barrier back of at least 0.15 eV. Its barrier is r²SCAN's highest saddle over the start, with no zero-point energy or correction for images. Where it has several, those within 0.1 eV of that one were tested too, and some lower ones, as where its prefactor is large. Its rate adds the waiting time over any of them that lengthens the wait by a quarter or more in some method. An untested one may still be the slowest. A rate is along that one way, and counts no time in any minimum but the start. A hop's end may fall further. A single hop may be undone, so these aren't the activation energies of diffusion. Climbing-image nudged elastic bands (NEBs) ran towards the likeliest neighbouring minima. A saddle was sought at each hump, and any that converged was relaxed down both sides, until saddles, or NEBs with no hump, joined the two ends, or a few rounds had run. The lowest hops found are given, with each sort of end in turn. Rates are from harmonic transition-state theory with quantum modes and no thermal expansion, times Skodje and Truhlar's tunnelling factor for a parabolic barrier. A prefactor is one saddle's rate divided by exp(−barrier/kT), so it includes the zero-point energy, which the barrier leaves out. Every method's rate has r²SCAN's prefactor, in which any other mode within 15 cm⁻¹ of zero counts as 15. The modes are the whole cell's, at the lower cutoff. Structures and charges are r²SCAN's. In, Ga and Zn count as bonded to O within 2.65, 2.35 and 2.5 Å, and to H within 2.45, 2.2 and 2.25. A bond to O is broken or made if it passes that by 0.15 Å on both sides. Coordinates are in Å from the O, the vacant site, the H or the middle of two H.", "film's_making": "The film is modelled by 7 cubic, periodic and stoichiometric cells of 174 atoms, with no surface and no hydrogen of their own. A learned potential cooled each from a melt, at 30 K/ps from 1,900 to 700 K, at no pressure. Most compositions were cooled more slowly, but those like this one then tend to crystallise. 1 more of this film's cells was dropped for beginning to crystallise. r²SCAN relaxed the cells to zero pressure, though a cube keeps a shear stress of about 1 GPa, and aged them: it put a vacancy (neutral, and +2) or a proton at each O, or a hydride beside each metal atom, relaxed, undid that and relaxed again, and kept any form that was over 0.04 eV lower with no O–O or metal–metal bond. A wider search can still find lower ones. A sputtered or ALD film isn't made so, and its structure may differ.", "known_errors": "At 34 sites r²SCAN's search was repeated with twice the effort and another seed. Of their 50 lowest barriers, 37 stayed within 0.05 eV. The rest moved by a median of 24%, and three several-fold, mostly as the defect began in another form. At the full cutoff and with opposite finite differences, 12 hops' r²SCAN prefactors moved by 0.08 of a decade (root mean square; 20%), but the harmonic approximation itself wasn't tested. Converged again in cells eight times as large, in r²SCAN at the lower cutoff, 61 barriers moved by 0.10 eV (root mean square; 12% of their mean), and most where the defect rearranges the film widely. Nine more had saddles whose filled level lay over r²SCAN's conduction edge or within 0.3 eV of it, and at least four of those ionised. Even with their electrons kept at the defect, the nine fell by 25% on average (17% in HSE06 at those structures), and two by over 75%. At the same structures, 31 r²SCAN barriers differed in VASP by 0.05 eV (root mean square; 6%). Against the RPA at the same structures, 36 barriers of defects with H were on average 12% lower in r²SCAN, and 7 to 8% in HSE06 and DD-PBE0, while HISS's scattered by 12%. For 24 of bare vacancies, the root mean square difference was 5% in HSE06 and DD-PBE0, 10% in r²SCAN and 14% in HISS.", "lab_check": "We found no measured barrier or rate that is known to be this defect's, so these values are unchecked. Models of films' anneals and transistors' drift that were built on like calculations have missed their tests against measurements.", "cell": {"atoms": "In60 Zn12 O102", "side_Å": 13.25, "film's_density_g/cm³": 6.63}, "site": "cell 4, site 98, an O that was chosen beside its cell's widest void", "charges": [{"charge": "0", "start": {"hydrogen_is": "H₂", "hydrogen": [{"nearest_O_Å": 2.626, "other_H_Å": 0.749, "Bader_charge_e": 0.06}, {"nearest_O_Å": 2.478, "other_H_Å": 0.749, "Bader_charge_e": -0.07}]}, "search": "33 relaxations at neighbouring places, 23 NEBs and 28 saddles", "hops": [{"hop": "H₂ moves to another place", "saddles_on_the_way": 1, "H_moves_Å": [3.63, 3.22], "film's_change": {"furthest_move": "O by 0.07 Å"}, "saddle": {"its_unstable_mode_moves_most": "H", "hydrogen": [{"nearest_O_Å": 2.114, "its_metals": "In at 2.28 Å (5 O)", "other_H_Å": 0.764, "Bader_charge_e": -0.15}, {"nearest_O_Å": 1.815, "other_H_Å": 0.764, "Bader_charge_e": 0.11}], "atoms_within_3.5_Å_of_the_moving_H_xyz": "H 0.00 0.00 0.00; H -0.39 -0.60 -0.27; O 1.12 1.20 1.33; In -0.22 -0.35 2.25; In 2.16 1.04 -0.56; O 0.52 1.59 -1.86; O -1.35 -1.48 -1.54; O -1.58 -1.79 1.35; In 0.05 -0.33 -2.80; O 2.12 -0.64 -1.93; Zn -0.55 2.64 1.65; O -1.50 1.25 2.72; O 0.71 -2.20 2.60; In -2.96 -1.82 -0.23", "imaginary_wavenumber_cm⁻¹": 278}, "end": {"hydrogen_is": "H₂", "hydrogen": [{"nearest_O_Å": 2.543, "other_H_Å": 0.758, "Bader_charge_e": -0.11}, {"nearest_O_Å": 2.089, "other_H_Å": 0.758, "Bader_charge_e": 0.07}]}, "end_over_the_start_eV": {"r²SCAN": 0.24, "HSE06": 0.25, "DD-PBE0": 0.24, "HISS": 0.25, "HSE06, relaxed": 0.25}, "barrier_eV": {"r²SCAN": 0.5, "HSE06": 0.48, "DD-PBE0": 0.48, "HISS": 0.49, "HSE06, relaxed": 0.48}, "barrier's_range_across_methods": {"eV": 0.02, "percent_of_their_mean": 4}, "zero-point_change_eV": 0.05, "rates": {"100 °C": {"prefactor_THz": 0.43, "log10_of_the_rate_per_second": {"r²SCAN": 4.9, "HSE06": 5.2, "DD-PBE0": 5.2, "HISS": 5.0, "HSE06, relaxed": 5.2}, "range_in_decades": 0.3, "H's_rate_over_D's": 1.2}, "250 °C": {"prefactor_THz": 0.52, "log10_of_the_rate_per_second": {"r²SCAN": 6.9, "HSE06": 7.1, "DD-PBE0": 7.1, "HISS": 7.0, "HSE06, relaxed": 7.1}, "range_in_decades": 0.2, "H's_rate_over_D's": 1.3}, "400 °C": {"prefactor_THz": 0.55, "log10_of_the_rate_per_second": {"r²SCAN": 8.0, "HSE06": 8.2, "DD-PBE0": 8.2, "HISS": 8.1, "HSE06, relaxed": 8.2}, "range_in_decades": 0.1, "H's_rate_over_D's": 1.4}}}, {"hop": "from H₂ to one H on metal and a hydroxyl", "saddles_on_the_way": 1, "H_moves_Å": [2.08, 0.27], "film's_change": {"furthest_move": "Zn by 1.88 Å", "move_over_0.5_Å": "1 Zn, 1 In and 1 O", "bonds_broken": "2 In–O and 3 Zn–O", "bonds_made": "1 In–O and 1 Zn–O"}, "saddle": {"its_unstable_mode_moves_most": "H", "hydrogen": [{"nearest_O_Å": 1.375, "next_O_Å": 2.63, "between_those_O_Å": 3.28, "nearest_O's_metals": "Zn at 2.03 Å (4 O), In at 2.22 Å (6 O), In at 2.25 Å (5 O)", "its_metals": "In at 2.42 Å (5 O)", "other_H_Å": 0.923, "Bader_charge_e": 0.34}, {"nearest_O_Å": 2.281, "its_metals": "Zn at 1.87 Å (3 O)", "other_H_Å": 0.923, "Bader_charge_e": -0.37}], "atoms_within_3.5_Å_of_the_moving_H_xyz": "H 0.00 0.00 0.00; H 0.37 -0.42 0.73; O -0.85 0.46 -0.98; In -2.33 -0.01 0.63; Zn 1.48 0.48 1.94; Zn -1.02 -1.35 -1.88; O 1.19 2.14 0.96; O -1.87 -2.03 -0.22; O 2.74 -0.10 -0.82; In 2.03 1.80 -1.21; O -1.73 1.30 2.09; O 0.95 -3.14 -0.50; In -0.71 1.90 -2.66; O 0.47 -1.76 -2.90", "imaginary_wavenumber_cm⁻¹": 697}, "end": {"hydrogen_is": "one H on metal and a hydroxyl", "hydrogen": [{"nearest_O_Å": 0.982, "next_O_Å": 1.92, "between_those_O_Å": 2.89, "nearest_O's_metals": "Zn at 2.12 Å (4 O), In at 2.26 Å (6 O), In at 2.32 Å (5 O)", "other_H_Å": 2.446, "Bader_charge_e": 0.59}, {"nearest_O_Å": 2.714, "its_metals": "Zn at 1.64 Å (3 O)", "other_H_Å": 2.446, "Bader_charge_e": -0.46}]}, "end_over_the_start_eV": {"r²SCAN": -0.36, "HSE06": -0.43, "DD-PBE0": -0.43, "HISS": -0.45, "HSE06, relaxed": -0.53}, "barrier_eV": {"r²SCAN": 0.6, "HSE06": 0.62, "DD-PBE0": 0.62, "HISS": 0.7, "HSE06, relaxed": 0.62}, "barrier's_range_across_methods": {"eV": 0.09, "percent_of_their_mean": 15}, "zero-point_change_eV": -0.03, "rates": {"100 °C": {"prefactor_THz": 22.0, "log10_of_the_rate_per_second": {"r²SCAN": 5.2, "HSE06": 4.9, "DD-PBE0": 4.9, "HISS": 3.9, "HSE06, relaxed": 5.0}, "range_in_decades": 1.3, "H's_rate_over_D's": 2.4}, "250 °C": {"prefactor_THz": 12.0, "log10_of_the_rate_per_second": {"r²SCAN": 7.3, "HSE06": 7.1, "DD-PBE0": 7.1, "HISS": 6.4, "HSE06, relaxed": 7.1}, "range_in_decades": 0.9, "H's_rate_over_D's": 2.2}, "400 °C": {"prefactor_THz": 8.1, "log10_of_the_rate_per_second": {"r²SCAN": 8.4, "HSE06": 8.3, "DD-PBE0": 8.3, "HISS": 7.7, "HSE06, relaxed": 8.3}, "range_in_decades": 0.7, "H's_rate_over_D's": 2.0}}}, {"hop": "from H₂ to one H on metal and a hydroxyl", "saddles_on_the_way": 1, "H_moves_Å": [1.48, 0.46], "film's_change": {"furthest_move": "Zn by 0.92 Å", "move_over_0.5_Å": "1 Zn", "bonds_broken": "1 In–O and 2 Zn–O"}, "saddle": {"its_unstable_mode_moves_most": "H", "hydrogen": [{"nearest_O_Å": 1.305, "next_O_Å": 2.66, "between_those_O_Å": 3.06, "nearest_O's_metals": "In at 2.14 Å (5 O), In at 2.27 Å (6 O), In at 2.28 Å (5 O)", "its_metals": "Zn at 2.16 Å (3 O)", "other_H_Å": 0.965, "Bader_charge_e": 0.38}, {"nearest_O_Å": 2.27, "its_metals": "Zn at 1.81 Å (3 O)", "other_H_Å": 0.965, "Bader_charge_e": -0.39}], "atoms_within_3.5_Å_of_the_moving_H_xyz": "H 0.00 0.00 0.00; H -0.68 -0.18 0.65; O 0.92 0.25 -0.89; Zn -0.13 1.01 1.90; O 1.69 -0.16 2.04; In 0.32 2.23 -1.44; O -0.40 2.55 0.70; In 0.68 -1.68 -2.06; In 2.82 -0.31 0.24; O -0.60 -2.76 -0.74; O -2.60 0.93 -1.39; Zn -2.58 -0.87 -2.15; In 0.41 -1.65 3.04", "imaginary_wavenumber_cm⁻¹": 823}, "end": {"hydrogen_is": "one H on metal and a hydroxyl", "hydrogen": [{"nearest_O_Å": 0.994, "next_O_Å": 2.75, "between_those_O_Å": 3.08, "nearest_O's_metals": "In at 2.19 Å (5 O), In at 2.34 Å (6 O), In at 2.40 Å (5 O)", "other_H_Å": 1.657, "Bader_charge_e": 0.56}, {"nearest_O_Å": 2.65, "its_metals": "Zn at 1.64 Å (3 O)", "other_H_Å": 1.657, "Bader_charge_e": -0.46}]}, "end_over_the_start_eV": {"r²SCAN": 0.33, "HSE06": 0.22, "DD-PBE0": 0.22, "HISS": 0.15, "HSE06, relaxed": 0.17}, "barrier_eV": {"r²SCAN": 0.61, "HSE06": 0.6, "DD-PBE0": 0.6, "HISS": 0.65, "HSE06, relaxed": 0.54}, "barrier's_range_across_methods": {"eV": 0.11, "percent_of_their_mean": 18}, "zero-point_change_eV": -0.01, "rates": {"100 °C": {"prefactor_THz": 34.0, "log10_of_the_rate_per_second": {"r²SCAN": 5.3, "HSE06": 5.5, "DD-PBE0": 5.4, "HISS": 4.8, "HSE06, relaxed": 6.2}, "range_in_decades": 1.4, "H's_rate_over_D's": 2.6}, "250 °C": {"prefactor_THz": 18.0, "log10_of_the_rate_per_second": {"r²SCAN": 7.4, "HSE06": 7.5, "DD-PBE0": 7.5, "HISS": 7.0, "HSE06, relaxed": 8.0}, "range_in_decades": 1.0, "H's_rate_over_D's": 2.3}, "400 °C": {"prefactor_THz": 12.0, "log10_of_the_rate_per_second": {"r²SCAN": 8.5, "HSE06": 8.6, "DD-PBE0": 8.6, "HISS": 8.2, "HSE06, relaxed": 9.0}, "range_in_decades": 0.8, "H's_rate_over_D's": 2.1}}}]}], "note_on_the_runs": "A run of rough relaxations has up to four, with the time of all and the steps of the longest.", "run_times": ["rough r²SCAN relaxations of a search, in our DFT code, 9 runs (176 atoms): 63 to 639 s each on 8 vCPUs (AMD EPYC).", "rough r²SCAN bands, with their saddles and descents, in our DFT code, 23 runs (176 atoms): 502 to 2,458 s each on 8 vCPUs (AMD EPYC).", "r²SCAN saddle search and single point, in our DFT code, 3 runs (176 atoms): 215 to 255 s each on 8 vCPUs (AMD EPYC).", "single points in HSE06, DD-PBE0, HISS, with the search for lower states, in our DFT code (176 atoms): 42 s on one H100.", "HSE06 saddle search and single point, in our DFT code, 3 runs (176 atoms): 33 to 48 s each on one H200.", "r²SCAN relaxation and single point, in our DFT code, 3 runs (176 atoms): 188 to 269 s each on 8 vCPUs (AMD EPYC).", "single points in HSE06, DD-PBE0, HISS, with the search for lower states, in our DFT code, 5 runs (176 atoms): 38 to 47 s each on one H200.", "HSE06 relaxation and single point, in our DFT code, 3 runs (176 atoms): 21 to 25 s each on one H200.", "the whole cell's rough r²SCAN force constants, by finite differences, in our DFT code, 3 runs (176 atoms): 197 to 229 s each on one H200.", "the whole cell's rough r²SCAN force constants, by finite differences, in our DFT code (176 atoms): 224 s on one H100."]}